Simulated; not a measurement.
{"capacitor": "A film of polar (Pca2₁) ZrO₂ (001), 8 cation planes thick, at the polar bulk's lattice, between W-ended WN(0001) electrodes", "model": "It's a periodic stack at 0 K, which starts as one domain with abrupt, coherent interfaces, though the search may move their outermost anions. One slab of the electrode joins the film's top to the next image's bottom, which shorts the capacitor. The cell's area is 26.7 Å², each plane has 2 of the film's cations, and the electrodes are strained onto it. Unless a change is named, the film starts stoichiometric, with each face ending in half of a plane of O, one for each outermost cation. Polarisation is counted from the cubic fluorite's, with every O kept between its two planes of cations.", "method": "Plane-wave PAW DFT in VASP 6.6.1 at 520 eV, with 6 irreducible k-points, Gaussian smearing of 0.15 eV and no spin. For each face the learned potential PET-MAD proposed structures, from a basin-hopping search of the registry and the outermost atoms' places, at one orientation of the electrode. Where it found several low ones, they were ranked by three DFT steps each, in a film of 6 cation planes whose middle was held as in the bulk. The whole stack's atoms and its third cell vector were then relaxed in r²SCAN+rVV10, with PET-MAD proposing the steps. Every other method is a single point on that structure. A barrier is the distance from the Fermi level to the film's band edge, extrapolated to its outermost cations along the straight line of the electrostatic potential at its middle's atoms, whose slope is the field. In a polar (001) fluorite that line is fitted with a tail from each face, which falls to 31% a plane, so its field is the one that the middle would have without the faces' distortions. r²SCAN+rVV10's edges are those of a crystal that repeats the film's middle, on a Γ-centred mesh and without spin–orbit coupling. Each other method's edges are those, moved by its difference from r²SCAN+rVV10 in the bulk. r²SCAN+rVV10, PBEsol, LDA and RPBE, whose gaps are too small, are each self-consistent in the whole stack, as is TASK, whose gap is wider. The values with HSE06's edges keep r²SCAN+rVV10's potential and Fermi level in the stack. Here HSE06 is also self-consistent in the whole stack, electrode included, on a coarser mesh of 2 irreducible k-points. Its difference from r²SCAN+rVV10 on that mesh is added to r²SCAN+rVV10's values on the usual one. A hybrid isn't reliable in metals, so neither HSE06 value is a reference for the other. As a second code, Quantum ESPRESSO 7.5 repeats PBEsol on the same structure and k-points, with PseudoDojo's norm-conserving pseudopotentials at 84 Ry.", "known_errors": "These ideal interfaces miss our marks against measured ones, which are rough, oxidised and full of defects. Our 52 barriers with HSE06's edges are a mean of 0.6 eV (28%) off, counting three that we couldn't calculate as wholly wrong, and their changes between electrodes 0.47 eV (94%), with 71% of signs right. In GaN the Fermi level always came out too near the valence band, by up to 1.2 eV. In our own tests, HSE06 in the whole stack differed from its edges alone by a mean of 0.15 eV, and by up to 0.7 (25%). An electrode twice as thick moved two stacks' barriers by up to 0.07 eV (3%), and Quantum ESPRESSO matched VASP's PBEsol barriers to a mean of 0.01 eV (under 1%). Faces of nearly the same energy can have very different barriers, and the search can miss a lower one. Between HfO₂, Hf₀.₅Zr₀.₅O₂ and ZrO₂ on one electrode, beyond the usual shift between those films, 30% of the barriers differed by over 0.25 eV (14% of their mean), and the worst by 2.5 eV, which can reverse the change on switching. So such a difference may come from the face that was found, and not from the film or electrode.", "numerical_checks": "The relaxation took 10 DFT points, and left a largest force of 0.035 eV/Å. With the faces' tails fitted, r²SCAN+rVV10's voltage across the film, as the top's barrier less the bottom's, is 0.21 V, where a plain line gives -0.02. A single point with spin ended with moments of up to 0.24 µB, on W, and an energy 0.012 eV a cell lower. A finer k-mesh moves PBEsol's barriers by up to 0.015 eV (0.4% of its gap), and the voltage across the film from 0.201 to 0.191 V (by 5%). Spin moves r²SCAN+rVV10's barriers by up to 0.049 eV (1.1% of its gap), and the voltage across the film from 0.213 to 0.167 V (by 21%).", "doubts": ["The electrode is strained by up to 6.8%."], "the_film's_bulk": {"lattice": "stress-free", "atoms_in_its_cell": 12, "that_cell's_r²SCAN+rVV10_edges_A": [5.269, 5.059, 5.081], "angles_deg": [90.0, 90.0, 90.0], "gaps_eV": {"r²SCAN+rVV10": 4.39, "PBEsol": 3.83, "LDA": 3.79, "RPBE": 3.93, "TASK": 5.1, "HSE06": 5.53}, "the_polar_phase's_r²SCAN+rVV10_polarisation_across_the_film_uC_per_cm2": 54.3, "its_PBEsol_optical_permittivity": 5.43}, "the_electrodes": {"crystal": "NiAs-type WN", "face": "W-ended WN(0001)", "r²SCAN+rVV10_bulk_a_b_c_A": [2.826, 2.826, 5.783], "principal_strains_to_fit_the_film_percent": [3.3, -6.8], "atomic_planes": 9, "atoms_in_its_first_plane": {"W": 4}}, "outcome_polarised_upwards": "It stays polar, with 101% of the bulk's polarisation across its middle.", "barriers_at_the_bottom_and_top_eV": {"HSE06's edges on r²SCAN+rVV10's line-up": {"for_electrons": [2.29, 2.5], "for_holes": [3.29, 3.07]}, "r²SCAN+rVV10": {"for_electrons": [1.88, 2.09], "for_holes": [2.56, 2.35]}, "PBEsol": {"for_electrons": [1.61, 1.81], "for_holes": [2.26, 2.06]}, "LDA": {"for_electrons": [1.57, 1.77], "for_holes": [2.26, 2.06]}, "RPBE": {"for_electrons": [1.66, 1.88], "for_holes": [2.31, 2.09]}, "TASK": {"for_electrons": [2.22, 2.44], "for_holes": [2.92, 2.7]}, "HSE06 in the whole stack": {"for_electrons": [2.21, 2.44], "for_holes": [3.36, 3.13]}, "PBEsol in Quantum ESPRESSO": {"for_electrons": [1.61, 1.81], "for_holes": [2.27, 2.07]}}, "barriers_on_the_coarser_mesh_eV": {"r²SCAN+rVV10": {"for_electrons": [1.86, 1.94], "for_holes": [2.58, 2.5]}, "HSE06": {"for_electrons": [2.19, 2.29], "for_holes": [3.38, 3.28]}}, "run_times": ["search for an interface's structure with the learned potential PET-MAD, 2 runs (60 atoms): 301 to 330 s each on 32 vCPUs (AMD EPYC).", "first relaxation of a capacitor with the learned potential PET-MAD, 8 runs (72 to 84 atoms): 13 to 24 s each on 8 vCPUs (AMD EPYC, Intel Xeon).", "PBEsol single points of a capacitor, and of a crystal that repeats its film's middle, in Quantum ESPRESSO (84 atoms): 1,467 s on 32 vCPUs (Intel Xeon)."]}